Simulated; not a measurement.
{"property": "segregation of a dopant, solute or vacancy to a planar fault", "host": "Ru", "host_structure": "hcp", "fault": "top of the slip by 1/3[-1 2 -1 0] on (1 0 -1 0)", "guest": "Ir on a site of Ru", "series": ["Guests on sites of Ru at the top of the slip by 1/3[-1 2 -1 0] on (1 0 -1 0) in hcp Ru"], "definition": "A segregation energy is that of the cell with the guest at a site, less that with it at the reference, 10.2 Å from the fault's middle. A negative one means that the fault binds the guest. The crystal has slipped by 0.40 of the vector, where its energy is highest, so a negative one lowers the barrier to slip.", "method": "r²SCAN, with plane waves and PAW, in a fixed periodic cell of 144 sites, in which the faults lie 21 Å apart and the guest 10.1 Å from its images. The learned potential PET-MAD, which knows no charge, relaxed 15 starts, with the guest or its neighbours pushed off each site. r²SCAN relaxed every atom, from each ideal site, keeping each start's symmetry, with each atomic plane's centre held sideways. The plane waves faded out smoothly about a cutoff of 570 eV, with Gaussian smearing of 0.2 eV, and energies are taken to zero width. It was relaxed on 4×4×1 k-points, and its energy is on 6×6×2. The DFT code's search for lower electronic states ran on each final structure, on the coarser mesh, and included magnetic ones. PBEsol and RPBE repeated the main sites as single points on r²SCAN's structures, at 360 and 360 eV. The structures were scaled by 0.996 for PBEsol and 1.011 for RPBE, which brings the pure host to that functional's own volume. There is no spin–orbit coupling, and no vibration or temperature. Neighbours are listed out to 3.22 Å, or to 1.22 times the nearest one's distance if that is more.", "known_errors": "These segregation energies haven't been checked against measurements. Wider or longer cells, or denser k-meshes, moved the energies of ten substitutional solutes in nonmagnetic elemental metals by 0.005 eV (5%) on average, and at most by 0.02. Larger cells weren't tried in compounds. A search with three times the starts and no symmetry changed one of 13 cases drawn at random, none of them an interstitial, by over 0.01 eV. That was Ni in TiN, by 0.06, which can leave its site in several directions. A metal's expansion is an estimate, corrected by the finer mesh's stress and a guessed stiffness, and can differ by 0.05 Å from its relaxed structure's.", "doubts": ["Some of these results are doubtful; see the notes after them."], "segregation_energy_on_the_site_nearest_the_fault's_middle_eV": {"r2SCAN": -0.015, "PBEsol": -0.018, "RPBE": -0.01}, "agreement": "A method is within 0.01 of zero, so the sign is unsure. They span 0.008, or 56% of their mean size.", "sites": [{"height_ang": -0.83, "segregation_energy_eV": {"r2SCAN": -0.015, "PBEsol": -0.018, "RPBE": -0.01}, "r2SCAN": {"without_the_guest": {"neighbours_ang": "1 Ru at 2.570, 4 Ru at 2.678, 2 Ru at 2.704, 2 Ru at 2.724, 2 Ru at 2.911, 2 Ru at 3.152", "bader_charge_e": 0.0}, "neighbours_ang": "1 Ru at 2.586, 4 Ru at 2.684, 1 Ru at 2.704, 1 Ru at 2.713, 1 Ru at 2.726, 1 Ru at 2.731, 2 Ru at 2.906, 2 Ru at 3.169", "move_off_the_site_ang": 0.01, "bader_charge_e": -0.44, "segregation_on_the_coarser_mesh_eV": -0.011}}, {"height_ang": -1.73, "segregation_energy_eV": {"r2SCAN": 0.006, "PBEsol": 0.001, "RPBE": 0.001}, "r2SCAN": {"without_the_guest": {"neighbours_ang": "1 Ru at 2.570, 2 Ru at 2.589, 2 Ru at 2.639, 4 Ru at 2.678, 2 Ru at 2.704", "bader_charge_e": 0.0}, "neighbours_ang": "1 Ru at 2.582, 2 Ru at 2.611, 2 Ru at 2.659, 4 Ru at 2.684, 2 Ru at 2.707", "move_off_the_site_ang": 0.01, "bader_charge_e": -0.43, "segregation_on_the_coarser_mesh_eV": 0.004}}, {"height_ang": -3.2, "segregation_energy_eV": {"r2SCAN": 0.043}, "r2SCAN": {"without_the_guest": {"neighbours_ang": "2 Ru at 2.589, 4 Ru at 2.647, 2 Ru at 2.704, 4 Ru at 2.725", "bader_charge_e": 0.01}, "neighbours_ang": "2 Ru at 2.610, 4 Ru at 2.655, 2 Ru at 2.708, 2 Ru at 2.726, 2 Ru at 2.732", "move_off_the_site_ang": 0.01, "bader_charge_e": -0.41, "segregation_on_the_coarser_mesh_eV": 0.039}}, {"height_ang": -8.68, "segregation_energy_eV": {"r2SCAN": 0.017}, "r2SCAN": {"without_the_guest": {"neighbours_ang": "6 Ru at 2.642, 2 Ru at 2.696, 4 Ru at 2.704", "bader_charge_e": 0.0}, "neighbours_ang": "6 Ru at 2.654, 6 Ru at 2.708", "move_off_the_site_ang": 0.0, "bader_charge_e": -0.43, "segregation_on_the_coarser_mesh_eV": 0.013}}, {"height_ang": 10.25, "role": "the reference", "stands_at_eV": 0.0, "r2SCAN": {"without_the_guest": {"neighbours_ang": "6 Ru at 2.642, 6 Ru at 2.705", "bader_charge_e": 0.0}, "neighbours_ang": "4 Ru at 2.651, 2 Ru at 2.656, 4 Ru at 2.708, 2 Ru at 2.716", "move_off_the_site_ang": 0.0, "bader_charge_e": -0.43}}], "relaxation_volume_at_the_reference_from_the_cell's_pressure_r2SCAN_ang3": 0.6, "clean_fault_r2SCAN": {"energy_mJ_per_m2": 1213, "expansion_along_the_normal_ang": 0.19, "volume_for_each_site_ang3": 13.62}, "perfect_crystal_r2SCAN": {"space_group": "P6_3/mmc (194)", "unstrained_cell_to_which_the_indices_refer": {"a_ang": 2.704, "b_ang": 2.704, "c_ang": 4.263, "alpha": 90.0, "beta": 90.0, "gamma": 120.0}, "bulk_modulus_at_fixed_shape_and_sites_GPa": 338}, "structures_r2SCAN": {"about": "The atoms are those nearest the guest, in Å from it, with z along the fault's normal.", "cell_ang": [[5.409, -8.525, 0.0], [5.409, 8.525, 0.0], [0.27, 0.0, 21.272]], "at_a_height_of_-0.83_ang": ["Ir 0.000 0.000 0.000", "Ru 0.279 0.000 2.571", "Ru -1.352 2.142 -0.889", "Ru 1.359 2.138 -0.887", "Ru -1.352 -2.142 -0.889", "Ru 1.359 -2.138 -0.887", "Ru -2.704 0.000 0.002", "Ru 2.713 0.000 0.003", "Ru -1.353 0.000 -2.366", "Ru 1.361 0.000 -2.368", "Ru -1.078 2.121 1.669", "Ru -1.078 -2.121 1.669", "Ru 1.630 2.141 1.673", "Ru 1.630 -2.141 1.673", "Ru -2.436 0.000 2.563", "Ru 0.003 2.133 -3.161", "Ru 0.003 -2.133 -3.161", "Ru 2.977 0.000 2.561", "Ru 0.006 4.269 0.003", "Ru 0.006 -4.269 0.003", "Ru 0.275 2.133 4.035", "Ru 0.275 -2.133 4.035", "Ru -3.785 -2.133 1.669", "Ru -3.785 2.133 1.669", "Ru -4.053 -2.132 -0.888", "Ru -4.053 2.132 -0.888", "Ru -2.701 -2.132 -3.158", "Ru -2.701 2.132 -3.158", "Ru 2.708 2.132 -3.158", "Ru 2.708 -2.132 -3.158"], "at_the_reference": ["Ir 0.000 0.000 0.000", "Ru -1.356 -2.141 0.777", "Ru -1.356 2.141 0.777", "Ru 1.356 -2.141 0.777", "Ru 1.356 2.141 0.777", "Ru 0.000 -2.141 -1.572", "Ru 0.000 2.141 -1.572", "Ru 2.708 0.000 0.001", "Ru -2.708 0.000 0.001", "Ru 1.355 0.000 2.346", "Ru -1.355 0.000 2.346", "Ru 1.354 0.000 -2.354", "Ru -1.354 0.000 -2.354", "Ru 0.000 -2.134 3.126", "Ru 0.000 2.134 3.126", "Ru 2.706 -2.134 -1.568", "Ru 2.706 2.134 -1.568", "Ru -2.706 -2.134 -1.568", "Ru -2.706 2.134 -1.568", "Ru 0.000 4.267 0.000", "Ru 0.000 -4.267 0.000", "Ru 4.057 -2.131 0.774", "Ru 4.057 2.131 0.774", "Ru -1.353 -2.132 -3.903", "Ru -1.353 2.132 -3.903", "Ru 2.705 -2.132 3.124", "Ru 1.353 -2.132 -3.903", "Ru 2.705 2.132 3.124", "Ru 1.353 2.132 -3.903", "Ru -2.704 -2.132 3.124"]}, "notes_on_the_results": {"doubts": ["The two farthest sites differ by 0.017 eV, or 40% of the largest energy near the fault, so the reference is that uncertain."]}, "run_times": ["r²SCAN relaxation of the perfect crystal, in the DFT code (2 atoms): 19 s on 8 vCPUs (AMD EPYC).", "r²SCAN single points of the perfect crystal, in the DFT code (18 atoms): 277 s on 8 vCPUs (AMD EPYC).", "r²SCAN relaxations and single points along a slip, in the DFT code (18 atoms): 1,127 s on 16 vCPUs (AMD EPYC).", "a search of a guest's sites and forms on the learned potential PET-MAD (144 atoms): 61 s on 16 vCPUs (AMD EPYC).", "r²SCAN runs of the wide cell without a guest, in the DFT code, 2 runs (144 atoms): 173 to 1,258 s each on 16 vCPUs (AMD EPYC).", "r²SCAN relaxation and single point of a guest at one site, in the DFT code, 5 runs (144 atoms): 3,717 to 5,995 s each on 16 vCPUs (AMD EPYC, Intel Xeon).", "PBEsol search for the perfect crystal's volume, in the DFT code (2 atoms): 7 s on 8 vCPUs (AMD EPYC).", "PBEsol single points on r²SCAN's structures, in the DFT code, 3 runs (144 atoms): 718 to 1,378 s each on 16 vCPUs (AMD EPYC, Intel Xeon).", "RPBE search for the perfect crystal's volume, in the DFT code (2 atoms): 9 s on 8 vCPUs (AMD EPYC).", "RPBE single points on r²SCAN's structures, in the DFT code, 3 runs (144 atoms): 848 to 1,076 s each on 16 vCPUs (AMD EPYC)."]}